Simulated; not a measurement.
{"property": "nucleation of a metal on a surface: a small cluster, flat against heaped", "metal": "Sb", "atoms": 5, "substrate": "monolayer 1T-SnS₂", "series": ["Sb clusters on monolayer 1T-SnS₂, by the number of atoms", "Clusters of 5 atoms on monolayer 1T-SnS₂, by the metal", "Clusters of 5 Sb atoms, by the substrate"], "slab": "It's one free-standing layer. Its cell has 48 atoms.", "method": "Plane-wave PAW DFT, with a dipole correction, a 2×2 k-mesh and 0.03 eV of Gaussian smearing, from which the energies are extrapolated to none. r²SCAN+rVV10 (cutoff 450 eV) chose the structures. PBEsol (420 eV) and rev-vdW-DF2 (420 eV) relaxed those again wherever they give a value, with no wider search. Each of these has its own lattice constant. In the DFT code each final energy had a search for lower electronic states with collinear spins, which doesn't try every magnetic order. There is no spin–orbit, zero-point or thermal term, and no vibrations were calculated. The free atom is in each method's lowest state, which needn't be the real atom's.", "search": "The learned potentials PET-MAD-S v1.6.0 and PET-OMat-S v1.0.0 (with D3) and a third one relaxed 486 random, grown and altered starts, and any that split or came within 4.3 Å of its periodic image was dropped. r²SCAN+rVV10 at 450 eV on a 1×1 k-mesh shifted off Γ began to relax 13 of their low structures, and went on with 5, of which 3 had the full settings. A potential also chose some of the relaxations' steps, but every structure here ends on DFT's own forces (at most 0.06 eV/Å, or 0.08 in the other relaxed methods).", "definitions": "A cluster is heaped if an atom sits on top of others, or stands over 1.2 Å above one and clearly further from the slab, so an upright one counts. Any other is called flat, and can be tilted, puckered or even three-dimensional. Either may be a saddle. One under which a bond of the slab has parted counts apart, as reacted. Reactions, alloying and defects weren't searched for. But for their difference, the energies are of the lower of flat and heaped, and a positive binding is a gain.", "known_errors": "This method missed our own marks against measurements. In r²SCAN+rVV10, dimers' binding on metals had a median error of 47% (0.09 eV; always guessing the measured median gives 34%), too strong in 6 of 14, with the right sign in 10 of 11 changes over 0.1 eV. Lone atoms' binding, nearly all on metals, had a median error of 26% (0.53 eV; always guessing the measured median gives 15%), too strong in 21 of 26, with the right sign in 48 of 62 changes over 0.1 eV. Whether the flat cluster of six is the lower gave the observed wetting in 50 of 59 pairs, and wrongly said 'wets' in 9 and 'does not wet' in 0, while guessing that metals alone are wetted gets 50. No nitride, silica or passivated face was among these. A search of twice the effort from another seed, on 25 random pairs of this sort, ended over 0.1 eV lower for 8 of 129 structures and as much higher for 1 (by at most 1.2 eV, or 11% of that one's binding against free atoms). It found 6 forms that the first hadn't, and missed 3. With a denser mesh (and a metal one layer thicker) or a wider sheet, the binding per atom of 12 clusters of four against free atoms moved by at most 0.09 eV (2%). Heaped less flat moved by at most 0.11 eV (10% of its mean size), but for one case whose new search missed the lowest heap, by 2.0 eV.", "energies_eV": {"heaped less flat, for the whole cluster (positive if flat is lower)": {"r²SCAN+rVV10": -1.4, "rev-vdW-DF2": -1.39}, "binding per atom, against lone adatoms": {"r²SCAN+rVV10": 1.55, "PBEsol": 1.13, "rev-vdW-DF2": 1.06}, "binding of the last atom, against a lone adatom": {"r²SCAN+rVV10": 1.36, "PBEsol": 1.13, "rev-vdW-DF2": 1.09}, "binding per atom, against free atoms": {"r²SCAN+rVV10": 2.34, "PBEsol": 2.68, "rev-vdW-DF2": 2.56}, "binding against two clusters, of 3 and 2 atoms": {"r²SCAN+rVV10": 2.4, "PBEsol": 1.9, "rev-vdW-DF2": 1.74}}, "agreement_on_the_sign": {"heaped less flat, for the whole cluster (positive if flat is lower)": "all 2 methods agree", "binding per atom, against lone adatoms": "all 3 methods agree"}, "changes_of_form": ["In PBEsol the flat cluster became heaped."], "structures_in_r²SCAN+rVV10": {"surface_cell_ang": [[14.62, 0.0], [7.31, 12.66]], "flat": {"shape": "planar", "raised_atoms": 0, "distances_between_neighbours_ang": [2.67, 2.69, 2.71, 2.74, 2.79], "each_atom's_nearest_in_the_slab_ang": ["S 3.56", "S 3.67", "S 3.64", "S 3.65", "S 4.07"], "heights_over_the_clean_slab's_highest_atom_but_H_ang": [3.09, 3.17, 3.28, 3.28, 3.74], "largest_move_of_a_slab_atom_but_H_ang": 0.03, "bader_charge_e": 0.25, "atoms'_Hirshfeld_moments_muB": [0.3, 0.4, -0.1, -0.2, 0.5], "moment_of_the_cell_muB": 1.0, "highest_filled_and_lowest_empty_level_on_the_mesh_from_the_vacuum_eV": [-5.62, -5.14], "binding_within_the_cluster_lifted_off_and_frozen_eV": 9.49, "binding_of_that_frozen_cluster_to_the_slab_eV": 0.81, "distance_to_its_periodic_image_ang": 10.2, "atoms_from_its_middle_ang": ["Sb 0.28 2.28 -0.22", "Sb -2.11 0.85 -0.15", "Sb 2.30 0.53 -0.03", "Sb -1.57 -1.78 -0.03", "Sb 1.10 -1.88 0.43"], "nearest_slab_atoms_ang": ["S 1.87 3.01 -3.32", "S 3.69 -0.16 -3.32", "S -1.81 -3.35 -3.32", "S -3.65 -0.18 -3.31", "S -1.81 3.00 -3.30", "S 0.03 -0.18 -3.30"]}, "heaped": {"shape": "three-dimensional", "raised_atoms": 1, "distances_between_neighbours_ang": [2.82, 2.84, 2.84, 2.84, 2.85, 2.89, 2.89], "each_atom's_nearest_in_the_slab_ang": ["S 3.94", "S 5.73", "S 3.95", "S 2.53", "S 3.91"], "heights_over_the_clean_slab's_highest_atom_but_H_ang": [3.36, 5.53, 3.39, 2.38, 3.47], "largest_move_of_a_slab_atom_but_H_ang": 0.14, "bader_charge_e": 0.69, "atoms'_Hirshfeld_moments_muB": [0.0, 0.0, 0.0, 0.0, 0.0], "moment_of_the_cell_muB": 0.0, "work_function_eV": 4.39, "binding_within_the_cluster_lifted_off_and_frozen_eV": 10.52, "binding_of_that_frozen_cluster_to_the_slab_eV": 1.19, "distance_to_its_periodic_image_ang": 10.8, "atoms_from_its_middle_ang": ["Sb -1.01 -1.62 -0.27", "Sb 0.08 -0.06 1.91", "Sb 0.86 1.71 -0.24", "Sb -1.69 0.96 -1.25", "Sb 1.76 -0.99 -0.16"], "nearest_slab_atoms_ang": ["S -1.05 0.62 -3.67"]}}, "lone_adatom": {"binding_against_the_free_atom_eV": {"r²SCAN+rVV10": 0.8, "PBEsol": 1.55, "rev-vdW-DF2": 1.5}, "in_r²SCAN+rVV10": {"each_atom's_nearest_in_the_slab_ang": ["S 2.45, S 2.45"], "heights_over_the_clean_slab's_highest_atom_but_H_ang": [1.74], "largest_move_of_a_slab_atom_but_H_ang": 0.25, "bader_charge_e": 0.73, "atoms'_Hirshfeld_moments_muB": [0.0], "moment_of_the_cell_muB": -0.5, "work_function_eV": 4.91}}, "free_atom's_unpaired_electrons": {"r²SCAN+rVV10": 3.0, "PBEsol": 3.0, "rev-vdW-DF2": 3.0, "HSE06+D3(BJ)": 3.0}, "clean_slab_in_r²SCAN+rVV10": {"band_edges_from_the_vacuum_on_a_3x3_mesh_through_Gamma_eV": [-7.12, -5.16]}, "other_runs": "Those of the lone adatom, the clean slab and the other references are in this pair's record of two atoms, and each smaller cluster's in its own.", "run_times": ["relaxations with a learned potential, and not DFT, 4 runs (53 atoms): 1 to 25 s each on one shared H100.", "search for a cluster's structures on the learned potential PET-MAD-S v1.6.0 (53 atoms): 262 s on 8 vCPUs (Intel Xeon).", "search for a cluster's structures on the learned potential PET-OMat-S v1.0.0 (53 atoms): 269 s on 8 vCPUs (AMD EPYC).", "r²SCAN+rVV10 points of a first look at a cluster, in the DFT code, 4 runs (53 atoms): 11 s each on one H100.", "r²SCAN+rVV10 points of a first look at a cluster (first steps chosen on PET-MAD-S v1.6.0, corrected to them), in the DFT code, 4 runs (53 atoms): 17 to 23 s each on one H100.", "r²SCAN+rVV10 points of a first look at a cluster (first steps chosen on PET-OMat-S v1.0.0, corrected to them), in the DFT code, 5 runs (53 atoms): 16 to 27 s each on one H100.", "r²SCAN+rVV10 points that relax a cluster, in the DFT code, 2 runs (53 atoms): 13 to 18 s each on one H100.", "r²SCAN+rVV10 points that relax a cluster (first steps chosen on PET-MAD-S v1.6.0, corrected to them), in the DFT code (53 atoms): 16 s on one H100.", "r²SCAN+rVV10 points that relax a cluster, with the search for lower states, in the DFT code, 2 runs (53 atoms): 17 to 35 s each on one H100.", "r²SCAN+rVV10 points that relax a cluster, with the search for lower states (first steps chosen on PET-MAD-S v1.6.0, corrected to them), in the DFT code (53 atoms): 22 s on one H100.", "PBEsol points that relax a cluster, with the search for lower states, in the DFT code, 2 runs (53 atoms): 15 to 35 s each on one H100.", "rev-vdW-DF2 points that relax a cluster, with the search for lower states, in the DFT code, 2 runs (53 atoms): 14 to 37 s each on one H100.", "r²SCAN+rVV10 single points of a cluster lifted off its slab, with the search for lower states, in the DFT code, 2 runs (5 atoms): 9 to 10 s each on one H100."]}